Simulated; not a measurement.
{"series": "Reactions with Si2H6 in the gas: addition, by its Si–SiH3, at a precursor's (CH3)3CN", "what_changes": "the precursor, which may be a fragment of one or the product of its earlier exchanges, and may never have been made", "about": "These values are gathered from the members' own records, and the series may have further members that aren't given here. A pair of members is compared in the methods that have both. The methods disagree on it if two put it in opposite orders, each by more than any stated margin, and it's otherwise too close to tell if one is within that margin. Signs are counted likewise. A percentage is null where the mean size is within the margin. Agreement between methods doesn't show that they're right.", "quantities": [{"quantity": "the enthalpy of the fastest path's highest saddle over the free reactants at 298 K, in kJ/mol", "methods_and_checks": ["Single points in def2-TZVPD in PySCF, on ωB97X-D3(BJ) structures (or in a few cases ωB97X-V's) that the learned potential OrbMol-v2 proposed, with harmonic thermal terms. Each is one reaction of free molecules in the gas, which was listed by rule, and the pair may react faster in another way. Against measurements on small molecules, ωB97M-V missed three of our five marks. Its reaction enthalpies are off by 7 kJ/mol on average (8%) in 27 cases with no transition metal, which passed, and by 20 (24%) in 14 with one, which missed. Its 16 rates of abstraction are off threefold on average, which passed. Its 12 other rates are off twentyfold, and their changes between like cases by 106%, which missed. The worst are its only two of transition metals: Ti(NMe2)4 with NH3 is ten million times too slow, for no known reason, and Fe(CO)4 with H2, which changes spin, 20,000 times too fast. Its 20 activation energies are off by 7 kJ/mol (42%), which missed. In that order CCSD(T), which lacks that Ti case, is off by 6%, 16%, elevenfold, eightfold and 21%. Four more cases have no calculated rate. Nearly all the rates are of silanes and germanes, and none is of Mo, W, Ru, Rh or Ir, nor of an exchange between centres, a silylation, an addition to an oxo or a transfer of O."], "members": [{"member": "Mo((CH3)3CN)2(N(CH3)2)2 + Si2H6 → Mo(SiH3NC(CH3)3)((CH3)3CN)(N(CH3)2)2(SiH3)", "note": "Its own record has doubts.", "ωB97M-V": 140.7, "PW6B95-D3(BJ)": 121.1, "PBE0-D3(BJ)": 128.3, "r²SCAN-D4": 133.9}, {"member": "Mo((CH3)3CN)2Cl2 + Si2H6 → Mo(SiH3NC(CH3)3)((CH3)3CN)(SiH3)Cl2", "note": "Its own record has doubts.", "ωB97M-V": 103.5, "PW6B95-D3(BJ)": 89.8, "PBE0-D3(BJ)": 92.0, "r²SCAN-D4": 101.4}, {"member": "Nb((CH3)3CN)(N(CH3)2)3 + Si2H6 → Nb(SiH3NC(CH3)3)(N(CH3)2)3(SiH3)", "note": "Its own record has doubts.", "ωB97M-V": 82.0, "PW6B95-D3(BJ)": 67.3, "PBE0-D3(BJ)": 68.4, "r²SCAN-D4": 71.1}, {"member": "Ta((CH3)3CN)(N(CH3)2)3 + Si2H6 → Ta(SiH3NC(CH3)3)(N(CH3)2)3(SiH3)", "note": "Its own record has doubts.", "ωB97M-V": 118.9, "PW6B95-D3(BJ)": 97.6, "PBE0-D3(BJ)": 110.8, "r²SCAN-D4": 115.8}, {"member": "W((CH3)3CN)2(N(CH3)2)2 + Si2H6 → W(SiH3NC(CH3)3)((CH3)3CN)(N(CH3)2)2(SiH3)", "note": "Its own record has doubts.", "ωB97M-V": 118.6, "PW6B95-D3(BJ)": 99.0, "PBE0-D3(BJ)": 106.1, "r²SCAN-D4": 114.3}], "agreement": {"margin": 4.0, "all methods": {"on_each_member's_sign": {"agree": 5, "disagree": 0}, "on_each_pair's_order": {"agree": 9, "disagree": 0, "too_close_to_tell": 1}}, "PW6B95-D3(BJ) against ωB97M-V": {"on_each_member's_sign": {"agree": 5, "disagree": 0}, "on_each_pair's_order": {"agree": 9, "disagree": 0, "too_close_to_tell": 1}, "mean_difference": -17.8, "mean_absolute_difference_as_percent_of_the_mean_size": 15.8, "mean_absolute_difference_in_changes_between_members_as_percent_of_their_mean_size": 15.1}, "PBE0-D3(BJ) against ωB97M-V": {"on_each_member's_sign": {"agree": 5, "disagree": 0}, "on_each_pair's_order": {"agree": 9, "disagree": 0, "too_close_to_tell": 1}, "mean_difference": -11.6, "mean_absolute_difference_as_percent_of_the_mean_size": 10.3, "mean_absolute_difference_in_changes_between_members_as_percent_of_their_mean_size": 9.0}, "r²SCAN-D4 against ωB97M-V": {"on_each_member's_sign": {"agree": 5, "disagree": 0}, "on_each_pair's_order": {"agree": 9, "disagree": 0, "too_close_to_tell": 1}, "mean_difference": -5.44, "mean_absolute_difference_as_percent_of_the_mean_size": 4.8, "mean_absolute_difference_in_changes_between_members_as_percent_of_their_mean_size": 16.0}}}, {"quantity": "the reaction's enthalpy at 298 K, in kJ/mol", "methods_and_checks": ["Single points in def2-TZVPD in PySCF, on ωB97X-D3(BJ) structures (or in a few cases ωB97X-V's) that the learned potential OrbMol-v2 proposed, with harmonic thermal terms. Each is one reaction of free molecules in the gas, which was listed by rule, and the pair may react faster in another way. Against measurements on small molecules, ωB97M-V missed three of our five marks. Its reaction enthalpies are off by 7 kJ/mol on average (8%) in 27 cases with no transition metal, which passed, and by 20 (24%) in 14 with one, which missed. Its 16 rates of abstraction are off threefold on average, which passed. Its 12 other rates are off twentyfold, and their changes between like cases by 106%, which missed. The worst are its only two of transition metals: Ti(NMe2)4 with NH3 is ten million times too slow, for no known reason, and Fe(CO)4 with H2, which changes spin, 20,000 times too fast. Its 20 activation energies are off by 7 kJ/mol (42%), which missed. In that order CCSD(T), which lacks that Ti case, is off by 6%, 16%, elevenfold, eightfold and 21%. Four more cases have no calculated rate. Nearly all the rates are of silanes and germanes, and none is of Mo, W, Ru, Rh or Ir, nor of an exchange between centres, a silylation, an addition to an oxo or a transfer of O."], "members": [{"member": "Mo((CH3)3CN)2Cl2 + Si2H6 → Mo(SiH3NC(CH3)3)((CH3)3CN)(SiH3)Cl2", "note": "Its own record has doubts.", "ωB97M-V": -68.2, "PW6B95-D3(BJ)": -61.5, "PBE0-D3(BJ)": -53.0, "r²SCAN-D4": -35.9}, {"member": "Nb((CH3)3CN)(N(CH3)2)3 + Si2H6 → Nb(SiH3NC(CH3)3)(N(CH3)2)3(SiH3)", "note": "Its own record has doubts.", "ωB97M-V": -12.1, "PW6B95-D3(BJ)": -15.7, "PBE0-D3(BJ)": -3.9, "r²SCAN-D4": -2.1}, {"member": "Ta((CH3)3CN)(N(CH3)2)3 + Si2H6 → Ta(SiH3NC(CH3)3)(N(CH3)2)3(SiH3)", "note": "Its own record has doubts.", "ωB97M-V": -28.7, "PW6B95-D3(BJ)": -30.0, "PBE0-D3(BJ)": -19.2, "r²SCAN-D4": -17.3}, {"member": "W((CH3)3CN)2(N(CH3)2)2 + Si2H6 → W(SiH3NC(CH3)3)((CH3)3CN)(N(CH3)2)2(SiH3)", "note": "Its own record has doubts.", "ωB97M-V": -31.5, "PW6B95-D3(BJ)": -30.4, "PBE0-D3(BJ)": -22.8, "r²SCAN-D4": -11.9}], "agreement": {"margin": 4.0, "all methods": {"on_each_member's_sign": {"agree": 3, "disagree": 0, "too_close_to_tell": 1}, "on_each_pair's_order": {"agree": 5, "disagree": 0, "too_close_to_tell": 1}}, "PW6B95-D3(BJ) against ωB97M-V": {"on_each_member's_sign": {"agree": 4, "disagree": 0}, "on_each_pair's_order": {"agree": 5, "disagree": 0, "too_close_to_tell": 1}, "mean_difference": 0.725, "mean_absolute_difference_as_percent_of_the_mean_size": 9.0, "mean_absolute_difference_in_changes_between_members_as_percent_of_their_mean_size": 19.5}, "PBE0-D3(BJ) against ωB97M-V": {"on_each_member's_sign": {"agree": 3, "disagree": 0, "too_close_to_tell": 1}, "on_each_pair's_order": {"agree": 5, "disagree": 0, "too_close_to_tell": 1}, "mean_difference": 10.4, "mean_absolute_difference_as_percent_of_the_mean_size": 29.6, "mean_absolute_difference_in_changes_between_members_as_percent_of_their_mean_size": 12.7}, "r²SCAN-D4 against ωB97M-V": {"on_each_member's_sign": {"agree": 3, "disagree": 0, "too_close_to_tell": 1}, "on_each_pair's_order": {"agree": 5, "disagree": 0, "too_close_to_tell": 1}, "mean_difference": 18.3, "mean_absolute_difference_as_percent_of_the_mean_size": 52.2, "mean_absolute_difference_in_changes_between_members_as_percent_of_their_mean_size": 43.9}}}]}